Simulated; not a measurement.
{"formula": "MgAuAl", "space_group": "Pnma", "property": "Bader charges", "method": {"name": "r²SCAN, with Bader's analysis of the density", "program": "our DFT code", "known_error": "In our tests on over 100 crystals, our DFT code's and VASP's mean charges of an element differed by 0.01 e in the median, and by about 0.3 e at most, in perchlorates, where our DFT code's match a calculation with all the electrons."}, "notes": ["A Bader charge is not an oxidation state: in a salt it's usually smaller, and in an alloy it also counts how the atoms share the space.", "Our own script averages the atoms' charges, and gives any maximum of the density on a bond between two like atoms of a non-metal or metalloid to those atoms.", "Electrons between the atoms, as in an electride, count as an atom's unless the density has a maximum there.", "The values leave out spin–orbit coupling."], "values": {"mean_charges_e": {"Mg": 1.6, "Au": -3.16, "Al": 1.56}, "mean_basin_volumes_Å3": {"Mg": 6.3, "Au": 38.0, "Al": 9.6}}, "structure": {"cell": {"a": 6.62, "b": 4.083, "c": 7.983}, "sites": [["Mg", "4c", 0.0347, 0.25, 0.1668], ["Au", "4c", 0.2693, 0.25, 0.857], ["Al", "4c", 0.147, 0.25, 0.5501]], "relaxed_in": "r²SCAN", "starting_structure": "a guess, made by putting other elements into another crystal's structure, and relaxing or resizing it with learned potentials"}, "ground_state": {"method": "r²SCAN", "program": "our DFT code", "energy_above_hull_meV_per_atom": 0, "magnetic_order": "none"}, "notes_on_the_results": {"notes": ["The remaining notes are on the crystal's structure and ground state.", "An estimate puts this formula's other structure higher. It rests on a stored DFT result in ABINIT's r²SCAN, shifted by a fit to the scale of our DFT code's r²SCAN. Only the shift depends on a structure that a learned potential relaxed."]}, "run_times": {"this_property": ["Our DFT code, r²SCAN single point with Bader charges (12 atoms, 420 k-points): 13 s on 16 vCPUs (AMD EPYC)."]}}